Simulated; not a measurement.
{"material": "Pnnm CuSe₂(010) on I4/mcm Ba₃SiO₅(112)", "family": "metals on semiconductors and insulators", "design": {"substrate": "Ba3SiO5", "film": "CuSe2", "fit": 1}, "method": "One abrupt interface between two stoichiometric slabs in vacuum, at 0 K, with the film strained to the substrate. Indices are on the axes of each space group's standard setting. Each crystal was relaxed beforehand in r²SCAN+rVV10 in VASP. The learned potential PET-MAD ranked its faces and endings, and with D3 chose the arrangement, and but for magnetic metals and some other magnets set the film's thinning and inner displacements and each slab's far face, which DFT holds as they are. r²SCAN+rVV10 in our DFT code (PAW, 480 eV, dipole correction) relaxed up to 6 Å on each side of the interface, and the same atoms of each slab alone, for up to three pairs of endings. The values are those of the pair with the highest work of separation less the cost of its two cuts, which is the potential's less what the bare slabs gain in DFT. Band edges are those of the unstrained bulk crystals in HSE06, plus any spin–orbit shift from r²SCAN in VASP, lined up by the atoms' potentials in each slab's middle, and followed to the interface along any field there.", "check_against_measurements": {"summary": "The barriers were compared with published measurements on 249 pairs, whatever face was measured and with a pair's two barriers related by its measured gap, and were 0.45 eV off for electrons and 0.53 for holes (root mean square), with the largest misses on wide gaps. Their differences between two substrates under one metal beat predicting none, though for electrons only narrowly without the gaps of over 5 eV, but those between two metals on one substrate didn't: they were 0.44 eV off against 0.38, though 70% of those measured at 0.2 eV or more had the right sign. The works were compared with those of 62 pairs, mostly from liquid drops on ceramics or glass and then raised by 28% (the median by which the solid metals' calculated surface energies exceed their liquids' measured surface tensions), and were 0.76 J/m² too high on average, most of all on nitrides, SiC and diamond, and their differences were worse than predicting none (1.04 against 0.54 J/m²). The dipole is unchecked. Where two metals' barriers were calculated to differ by 0.65 eV or more, the measured difference was typically a third of that, so a ranking of metals is the calculation's, and may not hold in real contacts. The 25 electron barriers that were calculated at 0.6 eV or less, with 1.5 eV or more for holes, were 0.5 eV too low on average. About a fifth of the library was added after this comparison: most of its magnets, ordered alloys and semimetals, every crystal of over 24 atoms, and those with Pr, Nd or a noble gas. Eleven electron barriers with those metals, seven of them Cr's, were then 0.77 eV off, or 0.43 without Cr on BN, which was 2.2 eV too low. Three more were stopped unfinished.", "properties": {"electron barrier": {"bar": "missed, with an error in a change of substrate of 0.63 eV, against a bar of 0.40 and 1.31 for predicting no change", "least_change_taken_as_resolved": "0.65 eV"}, "hole barrier": {"bar": "missed, with an error in a change of substrate of 0.80 eV, against a bar of 0.40 and 1.71 for predicting no change", "least_change_taken_as_resolved": "0.8 eV"}}, "failed": {"a barrier's change between two metals on one substrate": "an error of 0.44 eV, against a bar of 0.40 and 0.38 for predicting no change", "work of separation": "an error in a change of 1.04 J/m², against a bar of 0.45 and 0.54 for predicting no change"}}, "known_limit": "Against measurements of liquid metals on crystals with a gap, this method's works of separation did worse than predicting no change. They are those of ideal, clean faces, and can be many times the measured ones, above all on diamond, SiC and nitrides. Our DFT code often warns that a k-mesh, which is shifted off Γ, lacks the crystal's symmetry. For 107 bulk crystals with that warning, the HSE06 gaps were within 0.1 eV of VASP's. Its effect on the slabs is untested.", "warnings": ["Nothing tests how far the two crystals would react in time, or whether this interface could be grown. Other faces, endings or oxygen contents can give very different values."], "caution": "Some of these results are doubtful; see the notes after them.", "substrate": {"formula": "Ba3SiO5", "space_group": "I4/mcm", "lattice_lengths_A": [7.252, 7.252, 11.241], "face": "(112)", "cells_in_the_ending": 1, "outer_planes_before_relaxing": "Ba₂O, BaO₂ at 1.3 Å, O at 1.6 Å, Si₂O₂ at 1.9 Å (the cut goes through a plane of Ba₄O₂, and leaves it partly filled, with Ba₂O)", "on_the_relaxed_bare_face": "each element's outermost atom lies at a depth of 0.0 Å for Ba, 0.2 Å for O and 1.7 Å for Si", "hse06_gap_eV": 4.94, "r2scan_rvv10_gap_without_spin_orbit_coupling_eV": 3.93, "spin_orbit_coupling_included": true, "bare_ionisation_energy_eV": 3.23, "bare_electron_affinity_eV": -1.71}, "film": {"formula": "CuSe2", "space_group": "Pnnm", "lattice_lengths_A": [5.006, 6.195, 3.737], "face": "(010)", "cells_in_the_ending": 1, "outer_planes_before_relaxing": "Se, Cu at 0.7 Å, Se at 1.4 Å", "on_the_relaxed_bare_face": "each element's outermost atom lies at a depth of 0.0 Å for Se and 0.9 Å for Cu", "note": "The lattice lengths are the unstrained crystal's, and the bare levels the strained film's.", "bare_work_function_eV": 5.26}, "fit": "4 cells of CuSe₂(010) on 1 of Ba₃SiO₅(112), with [001] along [11-1], in 78.0 Å² and 138 atoms; the film is strained by +2.4% and +1.8% in the plane and −2.5% along its normal", "values": {"electron_barrier_eV": 4.45, "hole_barrier_eV": 0.49, "work_of_separation_J_per_m2": 0.48, "shortest_distance_across_A": 2.9, "interface_dipole_eV": 2.52}, "standard_errors": {"electron_barrier_eV": 0.2, "hole_barrier_eV": 0.2, "interface_dipole_eV": 0.2}, "definitions": {"electron_barrier_eV": "The substrate's conduction edge less the Fermi level.", "hole_barrier_eV": "The Fermi level less the substrate's valence edge.", "work_of_separation_J_per_m2": "The energy to part the interface into two relaxed slabs, with the film still strained.", "shortest_distance_across_A": "The shortest distance between an atom of the substrate and one of the film.", "interface_dipole_eV": "How far joining raises the film's levels against the substrate's, from where a common vacuum level puts them.", "standard_errors": "Rough allowances for tied endings, a field in a slab, charge in r²SCAN's bands or a semimetal's gap on the k-mesh. They aren't statistical, and leave out the method's own error."}, "search": ["the learned potential PET-MAD, with D3's dispersion, relaxed 32 placings, and has a work of separation of 0.60 J/m² for this one", "Ba₃SiO₅ ends, before relaxing and in one cell of its face, in Ba₂O, BaO₂ at 1.3 Å, O at 1.6 Å, Si₂O₂ at 1.9 Å (the cut goes through a plane of Ba₄O₂, and leaves it partly filled, with Ba₂O)", "CuSe₂ ends, before relaxing and in one cell of its face, in Se, Cu at 0.7 Å, Se at 1.4 Å"], "other_endings": [], "bonding": "shortest distance across 2.90 Å (Se–O, the film's atom first); contacts within 1.17 times their covalent radii and 0.7 Å of both atoms' shortest: Se–Ba 7.7 per nm² at 3.33–3.92 Å, Cu–Ba 2.6 per nm² at 3.50–3.88 Å", "structure": {"cell_A": [[7.608, 0.0, 0.0], [0.0, 10.256, 0.0], [0.0, 0.0, 44.8]], "symbols": "Ba Ba O O O Ba O Si Si O O O Ba O O O Ba Ba Ba Ba O O O Ba O Si Si O O O Ba O O O Ba Ba Ba Ba O O O Ba O Si Si O O O Ba O O O Ba Ba Ba Ba O O O Ba O Si Si O O O Ba O O O Ba Ba Ba Ba O O O Ba O Si Si O O O Ba O O O Ba Ba Se Cu Se Se Cu Se Se Cu Se Se Cu Se Se Cu Se Se Cu Se Se Cu Se Se Cu Se Se Cu Se Se Cu Se Se Cu Se Se Cu Se Se Cu Se Se Cu Se Se Cu Se Se Cu Se", "substrate_atoms": 90, "positions_from_the_learned_potential_A": [[4.02, 5.11, 6.95], [6.89, 0.66, 6.79], [4.86, 2.61, 6.99], [6.08, 6.34, 8.05], [6.07, 8.96, 7.9], [0.96, 7.55, 7.93], [3.69, 7.57, 8.07], [5.27, 7.68, 8.5], [5.23, 2.58, 8.57], [1.15, 0.05, 8.25], [1.86, 5.06, 8.21], [6.86, 2.46, 8.75], [1.88, 2.54, 8.84], [4.63, 3.93, 9.3], [4.53, 1.31, 9.33], [5.25, 7.79, 10.14], [6.91, 10.25, 10.41], [6.91, 5.06, 10.33], [3.13, 9.6, 10.19], [3.14, 5.84, 10.4], [0.89, 7.67, 10.57], [1.75, 1.25, 11.53], [1.76, 3.87, 11.53], [4.35, 2.55, 11.76], [7.04, 2.58, 11.94], [1.04, 2.56, 12.22], [1.04, 7.69, 12.22], [4.85, 5.13, 12.22], [4.85, -0.0, 12.22], [2.66, 7.69, 12.53], [5.32, 7.69, 12.74], [0.32, 9.01, 12.89], [0.32, 6.38, 12.89], [1.2, 2.56, 13.86], [2.77, 5.13, 14.12], [2.77, -0.0, 14.12], [6.58, 4.43, 14.12], [6.58, 0.7, 14.12], [4.34, 2.56, 14.38], [5.23, 6.38, 15.35], [5.23, 9.01, 15.35], [0.22, 7.69, 15.49], [2.89, 7.69, 15.7], [4.5, 7.69, 16.01], [4.5, 2.56, 16.01], [0.7, -0.0, 16.01], [0.7, 5.13, 16.01], [6.11, 2.56, 16.32], [1.17, 2.56, 16.53], [3.77, 3.88, 16.67], [3.77, 1.25, 16.67], [4.66, 7.69, 17.64], [6.23, -0.0, 17.9], [6.23, 5.13, 17.9], [2.42, 9.56, 17.9], [2.42, 5.83, 17.9], [0.19, 7.69, 18.17], [1.07, 1.25, 19.14], [1.07, 3.88, 19.14], [3.68, 2.56, 19.28], [6.34, 2.56, 19.49], [0.35, 2.56, 19.81], [0.37, 7.7, 19.82], [4.2, 5.13, 19.66], [4.22, 0.01, 19.67], [1.99, 7.69, 20.06], [4.68, 7.69, 20.26], [7.27, 9.01, 20.48], [7.26, 6.39, 20.48], [0.5, 2.58, 21.45], [2.01, 5.19, 21.83], [2.06, 0.0, 21.65], [5.86, 4.41, 21.61], [5.88, 0.65, 21.87], [3.73, 2.55, 21.83], [4.34, 6.32, 22.7], [4.43, 8.93, 22.57], [7.1, 7.72, 23.33], [2.14, 7.78, 23.31], [3.77, 7.69, 23.41], [3.72, 2.56, 23.49], [0.21, 10.2, 23.69], [7.23, 5.14, 23.67], [5.3, 2.67, 23.9], [0.42, 2.67, 24.21], [2.91, 3.88, 24.02], [2.91, 1.24, 23.97], [4.29, 7.74, 24.95], [5.02, 5.11, 25.08], [2.09, 9.61, 25.3], [5.36, 9.33, 38.01], [7.27, 0.45, 37.11], [5.36, 2.18, 36.78], [7.26, 9.75, 34.88], [5.36, 3.02, 34.28], [7.27, 1.42, 33.55], [5.38, 9.11, 31.88], [7.27, 0.45, 31.16], [5.38, 2.06, 30.55], [7.28, 9.81, 28.57], [5.36, 3.05, 28.34], [7.31, 1.69, 27.48], [5.36, 4.2, 38.01], [7.27, 5.58, 37.11], [5.36, 7.3, 36.78], [7.26, 4.62, 34.88], [5.36, 8.15, 34.28], [7.27, 6.55, 33.55], [5.39, 3.99, 31.88], [7.25, 5.58, 31.17], [5.37, 7.18, 30.54], [7.26, 4.69, 28.42], [5.32, 8.17, 28.28], [7.22, 6.88, 27.35], [1.56, 9.33, 38.01], [3.46, 0.45, 37.11], [1.56, 2.18, 36.78], [3.46, 9.75, 34.88], [1.56, 3.02, 34.28], [3.46, 1.42, 33.55], [1.55, 9.11, 31.89], [3.47, 0.46, 31.16], [1.56, 2.05, 30.56], [3.49, 9.88, 28.68], [1.6, 3.04, 28.31], [3.52, 1.68, 27.44], [1.56, 4.2, 38.01], [3.46, 5.58, 37.11], [1.56, 7.3, 36.78], [3.46, 4.62, 34.88], [1.56, 8.15, 34.28], [3.46, 6.55, 33.55], [1.53, 3.98, 31.89], [3.46, 5.59, 31.2], [1.53, 7.16, 30.58], [3.42, 4.73, 28.79], [1.53, 8.09, 28.37], [3.41, 6.74, 27.51]], "relaxed_positions_A": [[4.02, 5.11, 6.95], [6.89, 0.66, 6.79], [4.86, 2.61, 6.99], [6.08, 6.34, 8.05], [6.07, 8.96, 7.9], [0.96, 7.55, 7.93], [3.69, 7.57, 8.07], [5.27, 7.68, 8.5], [5.23, 2.58, 8.57], [1.15, 0.05, 8.25], [1.86, 5.06, 8.21], [6.86, 2.46, 8.75], [1.88, 2.54, 8.84], [4.63, 3.93, 9.3], [4.53, 1.31, 9.33], [5.25, 7.79, 10.14], [6.91, 10.25, 10.41], [6.91, 5.06, 10.33], [3.13, 9.6, 10.19], [3.14, 5.84, 10.4], [0.89, 7.67, 10.57], [1.75, 1.25, 11.53], [1.76, 3.87, 11.53], [4.35, 2.55, 11.76], [7.04, 2.58, 11.94], [1.04, 2.56, 12.22], [1.04, 7.69, 12.22], [4.85, 5.13, 12.22], [4.85, 0.0, 12.22], [2.66, 7.69, 12.53], [5.32, 7.69, 12.74], [0.32, 9.01, 12.89], [0.32, 6.38, 12.89], [1.2, 2.56, 13.86], [2.77, 5.13, 14.12], [2.77, 0.0, 14.12], [6.58, 4.43, 14.12], [6.58, 0.7, 14.12], [4.34, 2.56, 14.38], [5.23, 6.38, 15.35], [5.23, 9.01, 15.35], [0.22, 7.69, 15.49], [2.89, 7.69, 15.7], [4.5, 7.69, 16.01], [4.5, 2.56, 16.01], [0.7, 0.0, 16.01], [0.7, 5.13, 16.01], [6.11, 2.56, 16.32], [1.17, 2.56, 16.53], [3.77, 3.88, 16.67], [3.77, 1.25, 16.67], [4.66, 7.69, 17.64], [6.23, 0.0, 17.9], [6.23, 5.13, 17.9], [2.42, 9.56, 17.9], [2.42, 5.83, 17.9], [0.19, 7.69, 18.17], [1.07, 1.25, 19.14], [1.07, 3.88, 19.14], [3.68, 2.56, 19.28], [6.34, 2.56, 19.49], [0.35, 2.56, 19.81], [0.36, 7.7, 19.81], [4.18, 5.13, 19.7], [4.21, 0.02, 19.71], [1.98, 7.7, 20.07], [4.68, 7.69, 20.26], [7.25, 9.01, 20.49], [7.25, 6.39, 20.49], [0.49, 2.57, 21.45], [2.0, 5.18, 21.8], [2.05, 0.0, 21.63], [5.85, 4.41, 21.6], [5.86, 0.67, 21.86], [3.72, 2.58, 21.82], [4.34, 6.31, 22.71], [4.43, 8.93, 22.58], [7.09, 7.73, 23.3], [2.14, 7.78, 23.32], [3.77, 7.68, 23.41], [3.71, 2.57, 23.47], [0.22, 10.2, 23.66], [7.24, 5.14, 23.64], [5.29, 2.69, 23.89], [0.43, 2.66, 24.2], [2.89, 3.87, 24.03], [2.91, 1.24, 23.94], [4.28, 7.74, 24.96], [4.98, 5.1, 25.09], [2.14, 9.6, 25.29], [5.35, 9.35, 38.08], [7.26, 0.47, 37.18], [5.35, 2.2, 36.85], [7.26, 9.77, 34.95], [5.36, 3.04, 34.35], [7.26, 1.44, 33.62], [5.38, 9.12, 31.9], [7.26, 0.47, 31.26], [5.38, 2.05, 30.6], [7.27, 9.77, 28.54], [5.33, 3.03, 28.34], [7.28, 1.68, 27.5], [5.35, 4.23, 38.08], [7.26, 5.6, 37.18], [5.35, 7.33, 36.85], [7.26, 4.64, 34.95], [5.36, 8.17, 34.35], [7.26, 6.57, 33.62], [5.38, 4.0, 31.9], [7.24, 5.62, 31.34], [5.37, 7.17, 30.58], [7.25, 4.62, 28.24], [5.33, 8.15, 28.3], [7.24, 6.88, 27.35], [1.55, 9.35, 38.08], [3.45, 0.47, 37.18], [1.55, 2.2, 36.85], [3.45, 9.77, 34.95], [1.55, 3.04, 34.35], [3.46, 1.44, 33.62], [1.53, 9.12, 31.91], [3.46, 0.45, 31.23], [1.54, 2.04, 30.6], [3.47, 9.86, 28.7], [1.59, 3.03, 28.33], [3.48, 1.66, 27.45], [1.55, 4.23, 38.08], [3.45, 5.6, 37.18], [1.55, 7.33, 36.85], [3.45, 4.64, 34.95], [1.55, 8.17, 34.35], [3.46, 6.57, 33.62], [1.52, 3.99, 31.9], [3.46, 5.58, 31.27], [1.53, 7.16, 30.63], [3.42, 4.72, 28.81], [1.55, 8.11, 28.41], [3.41, 6.72, 27.53]], "largest_force_eV_per_A": 0.031}, "notes_on_the_results": {"warnings": ["Ba₃SiO₅'s bare levels, and so the dipole, are those of its partly filled plane, and may be far from a real surface's. So may the line-up, where the crystals hardly bond.", "The Fermi level has reached r²SCAN's own valence band, whose carriers hold it back, so the barriers are less sure. The edges are read just behind the relaxed atoms."]}, "run_times": ["structure search with the learned potential PET-MAD and D3 (138 atoms): 368 s on 16 vCPUs (AMD EPYC).", "r²SCAN+rVV10 potentials and edges of a bulk crystal in our DFT code (18 atoms): 9 s on 16 vCPUs (AMD EPYC).", "HSE06 band edges of a bulk crystal in our DFT code (18 atoms): 22 s on 16 vCPUs (Intel Xeon).", "r²SCAN+rVV10 relaxation of a slab in our DFT code, 3 runs (48 to 138 atoms): 47 to 676 s each on 16 vCPUs (Intel Xeon).", "r²SCAN+rVV10 single point of a slab in our DFT code, 3 runs (48 to 138 atoms): 82 to 695 s each on 16 vCPUs (AMD EPYC, Intel Xeon)."]}